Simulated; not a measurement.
{"material": "Fm-3m GeTe(100) on C2/m Ga₂O₃(100)", "family": "junctions of semiconductors and insulators", "design": {"substrate": "Ga2O3", "film": "GeTe Fm-3m", "fit": 1}, "method": "One abrupt interface between two stoichiometric slabs in vacuum, at 0 K, with the film strained to the substrate. Indices are on the axes of each space group's standard setting. Each crystal was relaxed beforehand in r²SCAN+rVV10 in VASP. The learned potential PET-MAD ranked its faces and endings, and with D3 chose the arrangement, and but for magnetic metals and some other magnets set the film's thinning and inner displacements and each slab's far face, which DFT holds as they are. r²SCAN+rVV10 in our DFT code (PAW, 480 eV, dipole correction) relaxed up to 6 Å on each side of the interface, and the same atoms of each slab alone, for up to three pairs of endings. The values are those of the pair with the highest work of separation less the cost of its two cuts, which is the potential's less what the bare slabs gain in DFT. Band edges are those of the unstrained bulk crystals in HSE06, plus any spin–orbit shift from r²SCAN in VASP, lined up by the atoms' potentials in each slab's middle, and followed to the interface along any field there.", "check_against_measurements": {"summary": "The valence offsets were compared with published measurements on 103 pairs, whatever face was measured, and the conduction offsets on 40, many of them derived from measured gaps. They were 0.91 and 0.93 eV off (root mean square). Half of the valence offsets were within 0.38 eV, but 19 missed by over 1 eV, and the worst by 3.9 eV. Sorted afterwards, those with a face that is said to be made neutral by a partly filled plane, or with a warning of a field, did no better than predicting no change, and those with a gap of over 6 eV were about 1.2 eV off. The work and the dipole are unchecked. About a fifth of the library was added after this comparison: most of its magnets, ordered alloys and semimetals, every crystal of over 24 atoms, and those with Pr, Nd or a noble gas.", "properties": {"valence offset": {"bar": "missed, with a mean error in a change of 0.92 eV, against a bar of 0.35 and 1.76 for predicting no change", "least_change_taken_as_resolved": "0.95 eV"}, "conduction offset": {"bar": "missed, with a mean error in a change of 0.70 eV, against a bar of 0.35 and 1.42 for predicting no change", "least_change_taken_as_resolved": "0.95 eV"}}}, "known_limit": "Our DFT code often warns that a k-mesh, which is shifted off Γ, lacks the crystal's symmetry. For 107 bulk crystals with that warning, the HSE06 gaps were within 0.1 eV of VASP's. Its effect on the slabs is untested.", "warnings": ["Spin–orbit coupling may close or invert GeTe's gap, which these edges don't allow for, so they may be out by a few tenths of an eV.", "Nothing tests how far the two crystals would react in time, or whether this interface could be grown. Other faces, endings or oxygen contents can give very different values."], "substrate": {"formula": "Ga2O3", "space_group": "C2/m", "lattice_lengths_A": [12.235, 3.04, 5.807], "face": "(100)", "cells_in_the_ending": 1, "outer_planes_before_relaxing": "GaO₂, Ga at 1.0 Å, O₂ at 2.1 Å", "on_the_relaxed_bare_face": "each element's outermost atom lies at a depth of 0.0 Å for O and 0.3 Å for Ga", "hse06_gap_eV": 4.17, "r2scan_rvv10_gap_without_spin_orbit_coupling_eV": 2.97, "spin_orbit_coupling_included": true, "bare_ionisation_energy_eV": 8.14, "bare_electron_affinity_eV": 3.97}, "film": {"formula": "GeTe", "space_group": "Fm-3m", "lattice_lengths_A": [5.945, 5.945, 5.945], "face": "(100)", "cells_in_the_ending": 1, "outer_planes_before_relaxing": "GeTe, GeTe at 3.0 Å", "on_the_relaxed_bare_face": "each element's outermost atom lies at a depth of 0.0 Å for Te and 0.2 Å for Ge", "note": "The lattice lengths are the unstrained crystal's, and the bare levels the strained film's.", "hse06_gap_eV": 0.28, "r2scan_rvv10_gap_without_spin_orbit_coupling_eV": 0.12, "spin_orbit_coupling_included": true, "bare_ionisation_energy_eV": 4.33, "bare_electron_affinity_eV": 4.05}, "fit": "2 cells of GeTe(100) on 2 of Ga₂O₃(100), with [010] along [001], in 35.3 Å² and 112 atoms; the film is strained by +2.3% and −2.3% in the plane and +0.2% along its normal", "values": {"valence_offset_eV": 3.19, "conduction_offset_eV": -0.69, "work_of_separation_J_per_m2": 0.47, "shortest_distance_across_A": 3.11, "interface_dipole_eV": -0.62, "alignment": "straddling (type I), with the lower conduction edge in GeTe and the higher valence edge in GeTe"}, "standard_errors": {}, "definitions": {"valence_offset_eV": "The film's valence edge less the substrate's.", "conduction_offset_eV": "The film's conduction edge less the substrate's.", "work_of_separation_J_per_m2": "The energy to part the interface into two relaxed slabs, with the film still strained.", "shortest_distance_across_A": "The shortest distance between an atom of the substrate and one of the film.", "interface_dipole_eV": "How far joining raises the film's levels against the substrate's, from where a common vacuum level puts them."}, "search": ["the learned potential PET-MAD, with D3's dispersion, relaxed 32 placings, and has a work of separation of 0.43 J/m² for this one", "Ga₂O₃ ends, before relaxing and in one cell of its face, in GaO₂, Ga at 1.0 Å, O₂ at 2.1 Å", "GeTe ends, before relaxing and in one cell of its face, in GeTe, GeTe at 3.0 Å"], "other_endings": [], "bonding": "shortest distance across 3.11 Å (Te–Ga, the film's atom first); contacts within 1.17 times their covalent radii and 0.7 Å of both atoms' shortest: none", "structure": {"cell_A": [[0.0, 5.807, 0.0], [-6.079, 0.0, 0.0], [0.0, 0.0, 60.48]], "symbols": "O O Ga Ga O O Ga Ga O O O O Ga Ga O O Ga Ga O O O O Ga Ga O O Ga Ga O O O O Ga Ga O O Ga Ga O O O O Ga Ga O O Ga Ga O O O O Ga Ga O O Ga Ga O O O O Ga Ga O O Ga Ga O O O O Ga Ga O O Ga Ga O O Ge Te Ge Te Ge Te Ge Te Ge Te Ge Te Ge Te Ge Te Ge Te Ge Te Ge Te Ge Te Ge Te Ge Te Ge Te Ge Te", "substrate_atoms": 80, "positions_from_the_learned_potential_A": [[-1.52, 1.22, 7.43], [-1.52, 4.52, 7.45], [-3.04, 5.78, 7.71], [-1.52, 2.87, 8.31], [-3.04, 2.85, 9.37], [-3.04, 5.8, 9.6], [-1.52, 5.77, 10.62], [-0.0, 2.96, 11.32], [-1.52, 4.15, 11.46], [-1.52, 1.57, 11.53], [-3.04, 2.75, 13.35], [-0.0, 0.14, 13.43], [-1.52, 1.35, 13.51], [-3.04, 4.34, 14.32], [-1.52, 4.3, 15.36], [-1.52, 1.48, 15.44], [-3.04, 1.44, 16.48], [-1.52, 4.43, 17.29], [-3.04, 5.64, 17.37], [-3.04, 3.03, 17.46], [-1.52, 4.21, 19.29], [-1.52, 1.6, 19.38], [-3.04, 2.81, 19.46], [-1.52, 5.8, 20.26], [-3.04, 5.76, 21.3], [-3.04, 2.94, 21.39], [-1.52, 2.9, 22.42], [-0.0, 0.08, 23.23], [-1.52, 1.29, 23.31], [-1.52, 4.49, 23.4], [-3.04, 5.67, 25.23], [-6.08, 3.09, 25.31], [-1.52, 4.28, 25.4], [-3.04, 1.47, 26.13], [-1.52, 1.43, 27.15], [-1.52, 4.38, 27.36], [-3.04, 4.37, 28.42], [-1.52, 1.46, 29.03], [-3.03, 2.72, 29.3], [-3.03, 0.2, 29.33], [-4.56, 1.22, 7.43], [-4.56, 4.52, 7.45], [-0.0, 5.78, 7.71], [-4.56, 2.87, 8.31], [-0.0, 2.85, 9.37], [-0.0, 5.8, 9.6], [-4.56, 5.77, 10.62], [-3.04, 2.96, 11.32], [-4.56, 4.15, 11.46], [-4.56, 1.57, 11.53], [-6.08, 2.75, 13.35], [-3.04, 0.14, 13.43], [-4.56, 1.35, 13.51], [-6.08, 4.34, 14.32], [-4.56, 4.3, 15.36], [-4.56, 1.48, 15.44], [-6.08, 1.44, 16.48], [-4.56, 4.43, 17.29], [-6.08, 5.64, 17.37], [-6.08, 3.03, 17.46], [-4.56, 4.21, 19.29], [-4.56, 1.6, 19.38], [-6.08, 2.81, 19.46], [-4.56, 5.8, 20.26], [-6.08, 5.76, 21.3], [-6.08, 2.94, 21.39], [-4.56, 2.9, 22.42], [-3.04, 0.08, 23.23], [-4.56, 1.29, 23.31], [-4.56, 4.49, 23.4], [-6.08, 5.67, 25.23], [-3.04, 3.08, 25.3], [-4.56, 4.28, 25.4], [-6.07, 1.47, 26.13], [-4.56, 1.44, 27.17], [-4.56, 4.39, 27.37], [-0.0, 4.37, 28.4], [-4.56, 1.46, 29.07], [-0.01, 2.73, 29.3], [-0.0, 0.2, 29.32], [-4.92, 1.45, 52.86], [-1.58, 1.35, 53.05], [-1.81, 1.41, 50.19], [-4.64, 1.36, 50.09], [-4.75, 1.39, 47.07], [-1.71, 1.39, 47.07], [-1.71, 1.39, 44.09], [-4.75, 1.39, 44.09], [-4.75, 1.39, 41.11], [-1.71, 1.39, 41.11], [-1.71, 1.39, 38.13], [-4.75, 1.39, 38.13], [-4.87, 1.42, 35.07], [-1.6, 1.4, 35.09], [-1.91, 1.26, 32.31], [-4.62, 1.35, 32.25], [-1.88, 4.35, 52.86], [-4.62, 4.25, 53.05], [-4.85, 4.31, 50.19], [-1.6, 4.26, 50.09], [-1.71, 4.29, 47.07], [-4.75, 4.29, 47.07], [-4.75, 4.29, 44.09], [-1.71, 4.29, 44.09], [-1.71, 4.29, 41.11], [-4.75, 4.29, 41.11], [-4.75, 4.29, 38.13], [-1.71, 4.29, 38.13], [-1.82, 4.25, 34.98], [-4.63, 4.27, 35.08], [-4.95, 4.37, 32.26], [-1.59, 4.31, 32.2]], "relaxed_positions_A": [[-1.52, 1.22, 7.43], [-1.52, 4.52, 7.45], [-3.04, 5.78, 7.71], [-1.52, 2.87, 8.31], [-3.04, 2.85, 9.37], [-3.04, 5.8, 9.6], [-1.52, 5.77, 10.62], [-0.0, 2.96, 11.32], [-1.52, 4.15, 11.46], [-1.52, 1.57, 11.53], [-3.04, 2.75, 13.35], [0.0, 0.14, 13.43], [-1.52, 1.35, 13.51], [-3.04, 4.34, 14.32], [-1.52, 4.3, 15.36], [-1.52, 1.48, 15.44], [-3.04, 1.44, 16.48], [-1.52, 4.43, 17.29], [-3.04, 5.64, 17.37], [-3.04, 3.03, 17.46], [-1.52, 4.21, 19.29], [-1.52, 1.6, 19.38], [-3.04, 2.81, 19.46], [-1.52, 5.8, 20.26], [-3.04, 5.76, 21.3], [-3.04, 2.94, 21.39], [-1.52, 2.9, 22.42], [0.0, 0.08, 23.23], [-1.52, 1.29, 23.31], [-1.52, 4.49, 23.4], [-3.04, 5.67, 25.22], [-6.08, 3.08, 25.3], [-1.52, 4.27, 25.4], [-3.05, 1.47, 26.15], [-1.52, 1.43, 27.15], [-1.53, 4.38, 27.34], [-3.04, 4.36, 28.41], [-1.52, 1.45, 29.04], [-3.03, 2.72, 29.28], [-3.03, 0.19, 29.3], [-4.56, 1.22, 7.43], [-4.56, 4.52, 7.45], [-0.0, 5.78, 7.71], [-4.56, 2.87, 8.31], [-0.0, 2.85, 9.37], [-0.0, 5.8, 9.6], [-4.56, 5.77, 10.62], [-3.04, 2.96, 11.32], [-4.56, 4.15, 11.46], [-4.56, 1.57, 11.53], [-6.08, 2.75, 13.35], [-3.04, 0.14, 13.43], [-4.56, 1.35, 13.51], [-6.08, 4.34, 14.32], [-4.56, 4.3, 15.36], [-4.56, 1.48, 15.44], [-6.08, 1.44, 16.48], [-4.56, 4.43, 17.29], [-6.08, 5.64, 17.37], [-6.08, 3.03, 17.46], [-4.56, 4.21, 19.29], [-4.56, 1.6, 19.38], [-6.08, 2.81, 19.46], [-4.56, 5.8, 20.26], [-6.08, 5.76, 21.3], [-6.08, 2.94, 21.39], [-4.56, 2.9, 22.42], [-3.04, 0.08, 23.23], [-4.56, 1.29, 23.31], [-4.56, 4.49, 23.4], [-6.08, 5.66, 25.22], [-3.04, 3.08, 25.29], [-4.56, 4.28, 25.41], [-6.07, 1.47, 26.15], [-4.56, 1.43, 27.18], [-4.56, 4.38, 27.35], [-0.01, 4.36, 28.39], [-4.56, 1.45, 29.09], [-0.01, 2.72, 29.28], [-0.01, 0.19, 29.29], [-4.86, 1.48, 52.82], [-1.52, 1.38, 53.0], [-1.75, 1.44, 50.15], [-4.58, 1.39, 50.04], [-4.69, 1.42, 47.02], [-1.65, 1.42, 47.02], [-1.65, 1.42, 44.04], [-4.69, 1.42, 44.04], [-4.69, 1.42, 41.06], [-1.65, 1.42, 41.06], [-1.65, 1.42, 38.09], [-4.69, 1.42, 38.09], [-4.88, 1.43, 35.03], [-1.6, 1.42, 35.03], [-1.91, 1.39, 32.26], [-4.62, 1.42, 32.19], [-1.82, 4.39, 52.82], [-4.56, 4.28, 53.0], [-4.79, 4.35, 50.15], [-1.54, 4.29, 50.04], [-1.65, 4.32, 47.02], [-4.69, 4.32, 47.02], [-4.69, 4.32, 44.04], [-1.65, 4.32, 44.04], [-1.65, 4.32, 41.06], [-4.69, 4.32, 41.06], [-4.69, 4.32, 38.09], [-1.65, 4.32, 38.09], [-1.83, 4.32, 34.92], [-4.63, 4.33, 35.03], [-4.95, 4.34, 32.24], [-1.6, 4.33, 32.15]], "largest_force_eV_per_A": 0.034}, "run_times": ["structure search with the learned potential PET-MAD and D3 (112 atoms): 154 s on 16 vCPUs (Intel Xeon).", "r²SCAN+rVV10 potentials and edges of a bulk crystal in our DFT code, 2 runs (2 to 10 atoms): 3 to 6 s each on 16 vCPUs (AMD EPYC).", "HSE06 band edges of a bulk crystal in our DFT code, 2 runs (2 to 10 atoms): 5 to 10 s each on 16 vCPUs (AMD EPYC).", "r²SCAN+rVV10 relaxation of a slab in our DFT code, 3 runs (32 to 112 atoms): 58 to 1,065 s each on 16 vCPUs (AMD EPYC).", "r²SCAN+rVV10 single point of a slab in our DFT code, 3 runs (32 to 112 atoms): 16 to 151 s each on 16 vCPUs (AMD EPYC)."]}